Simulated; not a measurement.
{"material": "amorphous Sr₄₁Si₃₈Al₂₁ oxide", "family": "silicate, aluminate and oxynitride glasses", "design": {"Al": 21, "Mg": 0, "Sr": 41, "La": 0, "Y": 0, "Sc": 0, "Ta": 0, "Ti": 0, "nitrogen": 0}, "nominal_atomic_percent": {"Sr": 16.5, "Si": 15.29, "Al": 8.45, "O": 59.76}, "method": "One small cell of this glass, which a learned potential quenched from the melt. r²SCAN in the DFT code relaxed the atoms without spin, in a cell whose volume the potential had set, and HSE06 was run on the result. A gap lies between a cell's highest filled and lowest empty levels at Γ, so tail and defect states count. The formation energy is from the elements' crystals and O₂ and N₂ molecules, with no correction. The quench is many orders of magnitude faster than any real melt's, and the glass has no hydrogen or pores, so a deposited film may be denser or lighter. This composition may crystallise or unmix when it is really melted.", "check_against_measurements": "None of these values has been checked against measurements.", "atoms_in_the_cell": {"Al": 8, "O": 49, "Si": 12, "Sr": 13}, "shows_crystalline_order": false, "formation_energy_ev_per_atom": -3.167, "r2scan_gap_ev": 4.097, "hse06_gap_ev": 5.141, "relaxation": {"converged": true, "steps": 7, "energy_change_ev": -0.082, "largest_force_left_ev_per_angstrom": 0.054}, "structure_from_the_learned_potential": {"cubic_cell_side_angstrom": 10.66, "positions_angstrom": {"Al": [[7.098, 1.252, 4.778], [2.224, 7.415, 4.715], [3.35, 6.493, 1.61], [6.305, 7.381, 1.1], [1.271, 6.215, 7.407], [5.319, 10.203, 0.123], [1.575, 7.998, 10.171], [4.068, 9.484, 5.808]], "O": [[2.96, 8.197, 6.086], [1.602, 7.667, 8.44], [1.763, 0.932, 8.63], [2.069, 5.225, 1.299], [9.872, 9.371, 5.286], [1.324, 9.751, 10.455], [9.217, 10.234, 8.166], [4.883, 4.944, 6.523], [9.36, 7.551, 3.504], [7.151, 3.336, 0.158], [7.559, 4.408, 7.096], [1.249, 8.564, 3.858], [3.876, 10.254, 9.712], [10.23, 5.479, 2.192], [9.991, 1.828, 6.838], [3.139, 6.63, 3.396], [5.332, 9.41, 6.969], [8.311, 2.017, 8.847], [10.564, 4.315, 10.578], [6.108, 8.649, 10.552], [8.853, 1.622, 4.429], [3.436, 1.713, 3.941], [3.033, 7.709, 0.407], [4.245, 3.211, 8.541], [3.174, 0.336, 6.207], [5.071, 10.403, 1.849], [6.219, 6.168, 8.559], [1.255, 6.225, 5.589], [10.439, 5.397, 7.796], [4.443, 3.919, 3.374], [2.568, 5.074, 7.851], [7.936, 5.324, 3.327], [6.738, 10.261, 4.164], [7.512, 0.846, 6.569], [2.62, 1.371, 0.535], [0.302, 7.02, 0.232], [5.548, 2.097, 5.414], [2.874, 3.062, 6.189], [6.185, 0.951, 10.103], [8.56, 1.139, 0.705], [5.063, 6.096, 1.266], [6.376, 2.101, 3.174], [8.064, 6.87, 1.144], [4.266, 9.453, 4.07], [6.839, 6.645, 5.963], [1.075, 1.347, 4.988], [10.253, 9.901, 2.525], [6.166, 8.138, 2.712], [10.482, 3.574, 4.712]], "Si": [[3.719, 4.073, 7.305], [8.746, 1.011, 7.62], [2.663, 1.615, 5.394], [7.565, 1.838, 10.332], [0.506, 5.497, 0.809], [6.396, 5.523, 7.081], [5.619, 9.603, 3.171], [4.979, 2.517, 3.928], [10.21, 2.078, 5.197], [2.386, 0.332, 9.98], [10.295, 8.93, 3.795], [8.844, 6.359, 2.503]], "Sr": [[5.59, 5.983, 3.95], [1.942, 4.427, 3.802], [0.849, 3.199, 8.64], [4.429, 7.806, 8.647], [9.274, 5.479, 5.632], [8.577, 3.042, 2.359], [8.423, 5.027, 9.347], [2.267, 10.41, 2.43], [7.626, 8.97, 6.227], [5.222, 1.093, 7.735], [4.644, 3.387, 0.391], [0.891, 9.808, 7.092], [9.369, 9.592, 0.348]]}}, "structure_relaxed_by_dft": {"cubic_cell_side_angstrom": 10.66, "positions_angstrom": {"Al": [[7.114, 1.245, 4.765], [2.237, 7.414, 4.727], [3.346, 6.504, 1.631], [6.267, 7.376, 1.099], [1.264, 6.21, 7.415], [5.307, 10.194, 0.112], [1.593, 8.006, 10.179], [4.082, 9.487, 5.806]], "O": [[3.002, 8.179, 6.091], [1.629, 7.662, 8.448], [1.746, 0.951, 8.647], [2.057, 5.246, 1.313], [9.889, 9.32, 5.293], [1.33, 9.758, 10.455], [9.243, 10.249, 8.169], [4.88, 4.906, 6.526], [9.337, 7.61, 3.415], [7.15, 3.319, 0.143], [7.562, 4.409, 7.112], [1.251, 8.526, 3.834], [3.871, 10.249, 9.688], [10.189, 5.486, 2.164], [9.973, 1.84, 6.828], [3.162, 6.613, 3.42], [5.351, 9.429, 6.961], [8.282, 2.015, 8.819], [10.579, 4.319, 10.57], [6.067, 8.629, 10.544], [8.87, 1.632, 4.406], [3.443, 1.703, 3.949], [3.028, 7.745, 0.462], [4.234, 3.19, 8.555], [3.167, 0.328, 6.215], [5.068, 10.406, 1.837], [6.175, 6.12, 8.574], [1.262, 6.224, 5.598], [10.412, 5.432, 7.797], [4.448, 3.923, 3.402], [2.549, 5.047, 7.852], [7.921, 5.347, 3.342], [6.738, 10.267, 4.145], [7.531, 0.815, 6.543], [2.653, 1.359, 0.545], [0.309, 7.026, 0.215], [5.561, 2.098, 5.422], [2.875, 3.045, 6.192], [6.195, 0.935, 10.098], [8.59, 1.154, 0.669], [5.045, 6.069, 1.272], [6.365, 2.104, 3.168], [8.011, 6.845, 1.12], [4.259, 9.472, 4.064], [6.823, 6.638, 5.999], [1.071, 1.35, 5.013], [10.312, 9.977, 2.561], [6.137, 8.142, 2.708], [10.497, 3.591, 4.727]], "Si": [[3.715, 4.058, 7.322], [8.742, 1.004, 7.607], [2.664, 1.607, 5.398], [7.566, 1.828, 10.313], [0.495, 5.51, 0.807], [6.388, 5.501, 7.097], [5.611, 9.616, 3.162], [4.985, 2.519, 3.946], [10.211, 2.095, 5.197], [2.395, 0.342, 9.978], [10.316, 8.938, 3.785], [8.81, 6.374, 2.485]], "Sr": [[5.59, 5.983, 3.989], [1.959, 4.433, 3.833], [0.823, 3.213, 8.636], [4.436, 7.811, 8.62], [9.248, 5.473, 5.64], [8.557, 3.046, 2.323], [8.407, 5.049, 9.352], [2.314, 10.336, 2.401], [7.624, 8.958, 6.202], [5.249, 1.099, 7.731], [4.664, 3.416, 0.398], [0.881, 9.806, 7.114], [9.435, 9.622, 0.391]]}}, "run_times": ["a learned potential's quench at 7 K/ps in LAMMPS, 4 melts to a run, 4 runs (400 atoms): 2,440 to 3,563 s each on 4 vCPUs (AMD EPYC, Intel Xeon).", "a learned potential's quench of 6 small cells in LAMMPS (77 atoms): 204 s on 4 vCPUs (AMD EPYC).", "r²SCAN relaxation, 6 runs (77 to 82 atoms): 26 to 107 s each on 16 vCPUs (AMD EPYC, Intel Xeon).", "r²SCAN single point, 6 runs (77 to 82 atoms): 6 to 23 s each on 16 vCPUs (AMD EPYC, Intel Xeon).", "HSE06 single point, 6 runs (77 to 82 atoms): 11 to 57 s each on 16 vCPUs (AMD EPYC, Intel Xeon)."]}